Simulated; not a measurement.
{"reaction": "Rh(MeCp)(chd) + H → Rh(cyclo[CH2CHCHCHCHCH])(MeCp) + H2", "what": "Abstraction in the gas: H takes H from C.", "abbreviations": {"MeCp": "methylcyclopentadienyl, C6H7", "chd": "1,3-cyclohexadiene, C6H8"}, "about": "One reaction of two uncharged molecules in the gas. The first is a precursor for atomic layer or chemical vapour deposition, a fragment of one or the product of its earlier exchanges, and the other a co-reactant, etchant, by-product or radical that it may meet. Such reactions run where doses overlap, and are only analogues of those on a surface. The reaction was listed by rule, so the same pair may react faster in another way, and its molecules may never have been made. Each is taken as a monomer, though some, such as BH3 and many of Al's, dimerise. Formulas show which atoms are joined, and no multiple bonds.", "method": {"program": "PySCF 2.15.1, in Gaussian basis sets with density fitting. Elements beyond Kr have scalar-relativistic core potentials, and lighter ones no relativity.", "search": "The learned potential OrbMol-v2 searched each molecule's shapes, conformers and spins. It sought the path from random guesses with the bonds half made, and by drawing the free molecules together, and followed each saddle down on both sides. Isomers of one complex are taken to interconvert freely.", "structures": "The lowest few forms of each molecule and the lowest path's saddles were relaxed in ωB97X-D3(BJ), in def2-TZVP with def2-SVP on C and H. So were that path's intermediates, and the reactants' complex and the deepest one where the potential binds them by over 34 kJ/mol, in one whole spin. That functional also gave the harmonic vibrations (by finite differences), the dipoles, the Mayer bond orders and the Hirshfeld charges, whose free atoms are spherical, spin-restricted Hartree–Fock ones.", "energies": "Single points on those structures in def2-TZVPD, with no counterpoise correction. ωB97M-V is the main method, and each molecule has the spin that is lowest in it. Open shells are unrestricted, and so is a singlet saddle, pair's complex or molecule with a partly filled d shell, where ωB97X-D3(BJ) finds that lower. Those states were tested for stability only in that functional, from which the others start. The d⁰ molecules of Cr, Ru and Os were tested too, unless a doubt says otherwise, but are taken as open shells only where all four functionals prefer that by 8 kJ/mol or more, since exact exchange favours it. Other singlet molecules are restricted and untested. r²SCAN has no exact exchange, and usually puts barriers too low. Spin–orbit coupling is left out, but for the levels of free O, OH and halogen atoms, which are from separate first-order PBE0 runs in our DFT code.", "thermal_terms": "Ideal gases at 1 bar, of rigid rotors with unscaled harmonic vibrations, each in one conformer. The entropy of modes under about 100 cm⁻¹ is damped by Grimme's formula. All the methods share these terms.", "rates": "Transition-state theory from the free reactants over each saddle, with Eckart's tunnelling. That is in series with their meeting, as hard spheres 5 Å across, and with the products' parting, by detailed balance with such a meeting (or for a single product, with its falling apart at kT/h). They're forward rates, in the limit of high pressure, with any complex in a steady state. An error of 10 kJ/mol changes one eightfold at 300 °C. The shared entropies' error can be tenfold too, and isn't in the spread."}, "known_errors": ["Against measurements on small molecules, ωB97M-V missed three of our five marks. Its reaction enthalpies are off by 7 kJ/mol on average (8%) in 27 cases with no transition metal, which passed, and by 20 (24%) in 14 with one, which missed. Its 16 rates of abstraction are off threefold on average, which passed. Its 12 other rates are off twentyfold, and their changes between like cases by 106%, which missed. The worst are its only two of transition metals: Ti(NMe2)4 with NH3 is ten million times too slow, for no known reason, and Fe(CO)4 with H2, which changes spin, 20,000 times too fast. Its 20 activation energies are off by 7 kJ/mol (42%), which missed. In that order CCSD(T), which lacks that Ti case, is off by 6%, 16%, elevenfold, eightfold and 21%. Four more cases have no calculated rate. Nearly all the rates are of silanes and germanes, and none is of Mo, W, Ru, Rh or Ir, nor of an exchange between centres, a silylation, an addition to an oxo or a transfer of O.", "In 47 random cases with a rate, most of them small, a separate search from other random starts gave one over ten times higher in 1 (2%), by 300,000 times, and over ten times lower in 2.", "DFT refines only the potential's lowest saddle for a stage, unless that fails. "], "molecules": {"Rh(MeCp)(chd)": {"spin": "singlet", "reacting_bonds": ["C–H 1.11 Å, order 0.94"], "charges_e": ["Rh +0.33", "C -0.08"], "dipole_D": 0.48, "symmetry_number": 1}, "H": {"spin": "doublet", "dipole_D": 0.0, "symmetry_number": 1}, "Rh(cyclo[CH2CHCHCHCHCH])(MeCp)": {"spin": "doublet", "charges_e": ["Rh +0.30"], "dipole_D": 0.51, "symmetry_number": 1}, "H2": {"spin": "singlet", "reacting_bonds": ["H–H 0.76 Å, order 1.00"], "dipole_D": 0.0, "symmetry_number": 2}}, "reaction_enthalpy_at_298_K_kJ_mol": {"ωB97M-V": -92.9, "PW6B95-D3(BJ)": -97.6, "PBE0-D3(BJ)": -79.7, "r²SCAN-D4": -94.3, "range": "17.9 kJ/mol, 20% of their mean size", "signs": "agree"}, "of_which_zero_point_kJ_mol": -9.2, "reaction_entropy_at_298_K_J_mol_K": 30.6, "ωB97M-V_reaction_free_energy_at_1_bar_kJ_mol": {"100 °C": -104.3, "200 °C": -107.4, "300 °C": -110.6, "400 °C": -113.8}, "paths": [{"whole_spin": "doublet", "tries": 208, "path": "The lowest found. A lower one may exist.", "stages": [{"saddle_between": "the reactants' complex and the products' complex, by descents on the potential, whose saddle is like this one", "imaginary_mode_cm-1": "1228i", "enthalpy_over_the_free_reactants_at_298_K_kJ_mol": {"ωB97M-V": 11.0, "PW6B95-D3(BJ)": -0.6, "PBE0-D3(BJ)": -4.4, "r²SCAN-D4": -22.3, "range": "33.3 kJ/mol, 348% of their mean size", "signs": "differ"}, "of_which_zero_point_kJ_mol": -6.6, "entropy_at_298_K_J_mol_K": -96.3, "parting": ["C–H 1.25 Å, order 0.60"], "forming": ["H–H 1.05 Å, order 0.36"], "charge_on_the_first_reactants_atoms_e": 0.05, "spin_on_them": 0.48, "structure_Å": "Rh 0.00 0.00 0.00; C -1.56 -1.40 2.55; H -1.47 -1.63 3.62; H -2.46 -0.78 2.42; H -1.71 -2.34 2.00; C -0.33 -0.68 2.07; C -0.10 0.74 2.14; H -0.82 1.47 2.51; C 1.20 1.01 1.64; H 1.67 1.98 1.55; C 1.78 -0.24 1.25; H 2.78 -0.38 0.84; C 0.86 -1.29 1.56; H 1.02 -2.36 1.43; C -0.10 0.93 -1.87; H 0.33 1.93 -2.03; C -1.41 0.75 -1.34; H -2.05 1.60 -1.08; C -1.75 -0.61 -1.05; H -2.65 -0.78 -0.46; C -1.38 -1.70 -2.00; H -2.17 -1.64 -2.97; H -1.59 -2.70 -1.59; C 0.03 -1.54 -2.56; H 0.65 -2.40 -2.29; H 0.01 -1.50 -3.67; C 0.66 -0.28 -1.99; H 1.73 -0.16 -2.19; H -2.74 -1.56 -3.84"}], "lowest_complexes_found": [{"what": "the reactants' complex", "enthalpy_over_the_free_reactants_at_298_K_kJ_mol": {"ωB97M-V": -115.4, "PW6B95-D3(BJ)": -106.5, "PBE0-D3(BJ)": -106.6, "r²SCAN-D4": -119.0, "range": "12.5 kJ/mol, 11% of their mean size", "signs": "agree"}, "entropy_at_298_K_J_mol_K": -89.2, "parting": ["C–H 1.10 Å, order 0.92"], "forming": ["H–H 2.20 Å, order 0.00"], "other_bonds_between_the_two": ["Rh–H 1.56 Å, order 0.87"], "charge_on_the_first_reactants_atoms_e": 0.1, "spin_on_them": 0.98}]}], "rates": {"°C": [100, 200, 300, 400], "log10_rate_constant_cm3_per_molecule_and_s": {"ωB97M-V": [-12.6, -12.2, -12.0, -11.7], "PW6B95-D3(BJ)": [-11.2, -11.1, -11.0, -10.9], "PBE0-D3(BJ)": [-10.8, -10.8, -10.7, -10.7], "r²SCAN-D4": [-8.8, -9.0, -9.2, -9.3], "range": [3.8, 3.2, 2.8, 2.4]}, "ωB97M-V_log10_chance_per_collision": [-4.0, -3.6, -3.4, -3.2], "ωB97M-V_limited_at_300_°C_by": "a saddle", "ωB97M-V_tunnelling_factor_at_the_highest_saddle": [2.3, 1.7, 1.5, 1.3]}, "run_times": ["search over shapes, conformers and spins, with the learned potential OrbMol-v2, 2 runs (27 to 28 atoms): 153 to 198 s each on 16 vCPUs (AMD EPYC, Intel Xeon).", "ωB97X-D3(BJ) relaxations and vibrations, and single points in four functionals, in PySCF, 2 runs (27 to 28 atoms): 5,480 to 13,975 s each on 8 vCPUs (AMD EPYC).", "ωB97X-D3(BJ) relaxations and vibrations, and single points in four functionals, in PySCF, 2 runs (1 to 2 atoms): 3 to 8 s each on 4 vCPUs (AMD EPYC).", "search over shapes, conformers and spins, with the learned potential OrbMol-v2 (2 atoms): 12 s on 4 vCPUs (Intel Xeon).", "search for a reaction's path, with the learned potential OrbMol-v2, 2 runs (29 atoms): 1,342 to 1,396 s each on 16 vCPUs (AMD EPYC).", "ωB97X-D3(BJ) saddle search and vibrations, and single points in four functionals, in PySCF (29 atoms): 6,514 s on 8 vCPUs (Intel Xeon).", "ωB97X-D3(BJ) relaxation of a complex, its vibrations, and single points in four functionals, in PySCF (29 atoms): 6,817 s on 8 vCPUs (Intel Xeon)."]}